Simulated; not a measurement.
{"material": "Pm-3m TmTl(110) on Pna2₁ ZnGeN₂(010)", "family": "metals on semiconductors and insulators", "design": {"substrate": "ZnGeN2", "film": "TmTl", "fit": 1}, "method": "One abrupt interface between two stoichiometric slabs in vacuum, at 0 K, with the film strained to the substrate. Indices are on the axes of each space group's standard setting. Each crystal was relaxed beforehand in r²SCAN+rVV10 in VASP. The learned potential PET-MAD ranked its faces and endings, and with D3 chose the arrangement, and but for magnetic metals and some other magnets set the film's thinning and inner displacements and each slab's far face, which DFT holds as they are. r²SCAN+rVV10 in our DFT code (PAW, 480 eV, dipole correction) relaxed up to 6 Å on each side of the interface, and the same atoms of each slab alone, for up to three pairs of endings. The values are those of the pair with the highest work of separation less the cost of its two cuts, which is the potential's less what the bare slabs gain in DFT. Band edges are those of the unstrained bulk crystals in HSE06, plus any spin–orbit shift from r²SCAN in VASP, lined up by the atoms' potentials in each slab's middle, and followed to the interface along any field there.", "check_against_measurements": {"summary": "The barriers were compared with published measurements on 249 pairs, whatever face was measured and with a pair's two barriers related by its measured gap, and were 0.45 eV off for electrons and 0.53 for holes (root mean square), with the largest misses on wide gaps. Their differences between two substrates under one metal beat predicting none, though for electrons only narrowly without the gaps of over 5 eV, but those between two metals on one substrate didn't: they were 0.44 eV off against 0.38, though 70% of those measured at 0.2 eV or more had the right sign. The works were compared with those of 62 pairs, mostly from liquid drops on ceramics or glass and then raised by 28% (the median by which the solid metals' calculated surface energies exceed their liquids' measured surface tensions), and were 0.76 J/m² too high on average, most of all on nitrides, SiC and diamond, and their differences were worse than predicting none (1.04 against 0.54 J/m²). The dipole is unchecked. Where two metals' barriers were calculated to differ by 0.65 eV or more, the measured difference was typically a third of that, so a ranking of metals is the calculation's, and may not hold in real contacts. The 25 electron barriers that were calculated at 0.6 eV or less, with 1.5 eV or more for holes, were 0.5 eV too low on average. About a fifth of the library was added after this comparison: most of its magnets, ordered alloys and semimetals, every crystal of over 24 atoms, and those with Pr, Nd or a noble gas. Eleven electron barriers with those metals, seven of them Cr's, were then 0.77 eV off, or 0.43 without Cr on BN, which was 2.2 eV too low. Three more were stopped unfinished.", "properties": {"electron barrier": {"bar": "missed, with an error in a change of substrate of 0.63 eV, against a bar of 0.40 and 1.31 for predicting no change", "least_change_taken_as_resolved": "0.65 eV"}, "hole barrier": {"bar": "missed, with an error in a change of substrate of 0.80 eV, against a bar of 0.40 and 1.71 for predicting no change", "least_change_taken_as_resolved": "0.8 eV"}}, "failed": {"a barrier's change between two metals on one substrate": "an error of 0.44 eV, against a bar of 0.40 and 0.38 for predicting no change", "work of separation": "an error in a change of 1.04 J/m², against a bar of 0.45 and 0.54 for predicting no change"}}, "known_limit": "Against measurements of liquid metals on crystals with a gap, this method's works of separation did worse than predicting no change. They are those of ideal, clean faces, and can be many times the measured ones, above all on diamond, SiC and nitrides. Where our DFT code holds a lanthanide's 4f shell in the core, it uses pslibrary's PAW files with an added f projector. That projector was set by agreement with VASP, so a repeat in VASP isn't wholly independent.", "warnings": ["The 4f electrons of Tm are held in the core, as for a trivalent atom, by pslibrary's PAW files with an added f projector that was set by agreement with VASP.", "Nothing tests how far the two crystals would react in time, or whether this interface could be grown. Other faces, endings or oxygen contents can give very different values."], "substrate": {"formula": "ZnGeN2", "space_group": "Pna2_1", "lattice_lengths_A": [5.439, 6.42, 5.182], "face": "(010)", "cells_in_the_ending": 1, "outer_planes_before_relaxing": "ZnGeN₂, ZnGeN₂ at 1.7 Å", "on_the_relaxed_bare_face": "each element's outermost atom lies at a depth of 0.0 Å for N, 0.3 Å for Zn and 0.4 Å for Ge", "hse06_gap_eV": 3.26, "r2scan_rvv10_gap_without_spin_orbit_coupling_eV": 2.27, "spin_orbit_coupling_included": true, "bare_ionisation_energy_eV": 6.96, "bare_electron_affinity_eV": 3.7}, "film": {"formula": "TmTl", "space_group": "Pm-3m", "lattice_lengths_A": [3.707, 3.707, 3.707], "face": "(110)", "cells_in_the_ending": 1, "outer_planes_before_relaxing": "TmTl, TmTl at 2.6 Å", "on_the_relaxed_bare_face": "each element's outermost atom lies at a depth of 0.0 Å for Tl and 0.2 Å for Tm", "note": "The lattice lengths are the unstrained crystal's, and the bare levels the strained film's.", "bare_work_function_eV": 3.89}, "fit": "3 cells of TmTl(110) on 2 of ZnGeN₂(010), with [1-10] along [001], in 56.4 Å² and 126 atoms; the film is strained by −1.2% and −2.2% in the plane and +2.0% along its normal", "values": {"electron_barrier_eV": 1.31, "hole_barrier_eV": 1.96, "work_of_separation_J_per_m2": 2.25, "shortest_distance_across_A": 2.13, "interface_dipole_eV": -1.12}, "standard_errors": {"work_of_separation_J_per_m2": 0.1, "electron_barrier_eV": 0.29, "hole_barrier_eV": 0.29, "interface_dipole_eV": 0.31, "shortest_distance_across_A": 0.05}, "definitions": {"electron_barrier_eV": "The substrate's conduction edge less the Fermi level.", "hole_barrier_eV": "The Fermi level less the substrate's valence edge.", "work_of_separation_J_per_m2": "The energy to part the interface into two relaxed slabs, with the film still strained.", "shortest_distance_across_A": "The shortest distance between an atom of the substrate and one of the film.", "interface_dipole_eV": "How far joining raises the film's levels against the substrate's, from where a common vacuum level puts them.", "standard_errors": "Rough allowances for tied endings, a field in a slab, charge in r²SCAN's bands or a semimetal's gap on the k-mesh. They aren't statistical, and leave out the method's own error."}, "search": ["the learned potential PET-MAD, with D3's dispersion, relaxed 32 placings of 2 pairs of endings, and has a work of separation of 2.09 J/m² for this one", "ZnGeN₂ ends, before relaxing and in one cell of its face, in ZnGeN₂, ZnGeN₂ at 1.7 Å", "TmTl ends, before relaxing and in one cell of its face, in TmTl, TmTl at 2.6 Å", "the potential has no spin, and was given Y in place of Tm"], "other_endings": ["in the same DFT with ZnGeN₂ ending in another arrangement of the same planes, which ranks 0.26 J/m² behind: electron barrier 0.74 eV, hole barrier 2.53 eV, dipole −0.51 eV and work of separation 2.04 J/m², with a bare ionisation energy of 6.92 eV for ZnGeN₂ and Tm–N nearest across (its joined cell's furthest atom, of Tm, moved 0.65 Å)", "another pair of endings ties with the first, in this ranking or in the potential's alone, so its values could have come first"], "bonding": "shortest distance across 2.13 Å (Tm–N, the film's atom first); contacts within 1.17 times their covalent radii and 0.7 Å of both atoms' shortest: Tm–N 5.3 per nm² at 2.13–2.25 Å, Tm–Ge 3.5 per nm² at 2.67–2.83 Å, Tm–Zn 1.8 per nm² at 2.83 Å, Tl–Zn 1.8 per nm² at 3.07 Å", "structure": {"cell_A": [[5.182, 0.0, 0.0], [0.0, 10.878, 0.0], [0.0, 0.0, 44.8]], "symbols": "N Ge Zn N N Zn Ge N N Ge Zn N N Zn Ge N N Ge Zn N N Zn Ge N N Ge Zn N N Zn Ge N N Ge Zn N N Zn Ge N N Ge Zn N N Zn Ge N N Ge Zn N N Zn Ge N N Ge Zn N N Zn Ge N N Ge Zn N N Zn Ge N N Ge Zn N N Zn Ge N N Ge Zn N N Zn Ge N N Ge Zn N N Zn Ge N Tm Tl Tm Tl Tm Tl Tm Tl Tm Tl Tm Tl Tm Tl Tm Tl Tm Tl Tm Tl Tm Tl Tm Tl Tm Tl Tm Tl Tm Tl", "substrate_atoms": 96, "positions_from_the_learned_potential_A": [[3.16, 2.27, 6.71], [2.5, 0.71, 7.16], [5.03, 2.15, 7.02], [0.75, 0.41, 6.99], [3.33, 5.06, 8.36], [2.58, 3.21, 8.41], [0.01, 5.02, 8.46], [0.55, 3.25, 8.57], [0.55, 0.53, 9.99], [5.17, 2.31, 10.09], [2.59, 0.46, 10.13], [3.31, 2.37, 10.16], [0.73, 3.08, 11.59], [0.0, 4.99, 11.68], [2.59, 3.14, 11.69], [3.15, 4.91, 11.78], [3.15, 2.19, 13.19], [2.59, 0.42, 13.29], [0.0, 2.27, 13.29], [0.73, 0.36, 13.38], [3.32, 5.08, 14.8], [2.6, 3.17, 14.89], [5.18, 5.02, 14.9], [0.56, 3.25, 14.99], [0.56, 0.53, 16.4], [5.18, 2.3, 16.5], [2.6, 0.45, 16.5], [3.32, 2.36, 16.59], [0.73, 3.08, 18.01], [0.0, 4.99, 18.1], [2.59, 3.14, 18.11], [3.15, 4.91, 18.2], [3.15, 2.19, 19.61], [2.6, 0.41, 19.71], [5.18, 2.26, 19.69], [0.74, 0.37, 19.78], [3.32, 5.09, 21.23], [2.57, 3.18, 21.28], [0.0, 5.04, 21.29], [0.54, 3.27, 21.38], [0.59, 0.56, 22.74], [5.12, 2.3, 22.84], [2.63, 0.42, 23.0], [3.27, 2.34, 22.96], [0.65, 3.04, 24.38], [0.08, 4.92, 24.35], [2.52, 3.05, 24.56], [3.23, 4.88, 24.72], [3.16, 7.71, 6.71], [2.5, 6.15, 7.16], [5.03, 7.59, 7.02], [0.75, 5.84, 6.99], [3.33, 10.5, 8.36], [2.58, 8.65, 8.41], [0.01, 10.46, 8.46], [0.55, 8.69, 8.57], [0.55, 5.97, 9.99], [5.17, 7.75, 10.09], [2.59, 5.9, 10.13], [3.31, 7.81, 10.16], [0.73, 8.52, 11.59], [0.0, 10.43, 11.68], [2.59, 8.58, 11.69], [3.15, 10.35, 11.78], [3.15, 7.63, 13.19], [2.59, 5.86, 13.29], [0.0, 7.71, 13.29], [0.73, 5.8, 13.38], [3.32, 10.52, 14.8], [2.6, 8.61, 14.89], [5.18, 10.46, 14.9], [0.56, 8.69, 14.99], [0.56, 5.97, 16.4], [5.18, 7.74, 16.5], [2.6, 5.89, 16.5], [3.32, 7.8, 16.59], [0.73, 8.52, 18.01], [0.0, 10.43, 18.1], [2.59, 8.58, 18.11], [3.15, 10.35, 18.2], [3.15, 7.63, 19.61], [2.6, 5.86, 19.71], [0.0, 7.71, 19.7], [0.74, 5.81, 19.79], [3.32, 10.51, 21.23], [2.6, 8.6, 21.32], [0.0, 10.45, 21.27], [0.57, 8.68, 21.39], [0.61, 5.99, 22.8], [0.03, 7.77, 22.93], [2.65, 5.87, 22.97], [3.34, 7.78, 23.03], [0.76, 8.59, 24.4], [0.06, 10.46, 24.34], [2.62, 8.56, 24.6], [3.24, 10.36, 24.72], [4.12, 2.76, 37.99], [1.53, 4.57, 38.09], [1.54, 2.77, 35.21], [4.13, 4.59, 35.24], [4.13, 2.77, 32.48], [1.54, 4.59, 32.48], [1.66, 2.77, 29.57], [4.22, 4.59, 29.6], [4.53, 2.76, 26.34], [1.17, 4.91, 27.27], [4.12, 6.38, 37.99], [1.53, 8.2, 38.09], [1.54, 6.4, 35.21], [4.13, 8.21, 35.24], [4.13, 6.4, 32.48], [1.54, 8.21, 32.48], [1.62, 6.37, 29.94], [4.17, 8.16, 29.71], [3.68, 6.31, 26.33], [1.28, 8.1, 27.35], [4.12, 10.01, 37.99], [1.53, 0.94, 38.09], [1.54, 10.03, 35.21], [4.13, 0.96, 35.24], [4.13, 10.03, 32.48], [1.54, 0.96, 32.48], [1.62, 10.06, 29.81], [4.26, 1.0, 29.56], [3.95, 9.89, 26.79], [1.44, 0.7, 26.89]], "relaxed_positions_A": [[3.16, 2.27, 6.71], [2.5, 0.71, 7.16], [5.03, 2.15, 7.02], [0.75, 0.41, 6.99], [3.33, 5.06, 8.36], [2.58, 3.21, 8.41], [0.01, 5.02, 8.46], [0.55, 3.25, 8.57], [0.55, 0.53, 9.99], [5.17, 2.31, 10.09], [2.59, 0.46, 10.13], [3.31, 2.37, 10.16], [0.73, 3.08, 11.59], [0.0, 4.99, 11.68], [2.59, 3.14, 11.69], [3.15, 4.91, 11.78], [3.15, 2.19, 13.19], [2.59, 0.42, 13.29], [0.0, 2.27, 13.29], [0.73, 0.36, 13.38], [3.32, 5.08, 14.8], [2.6, 3.17, 14.89], [5.18, 5.02, 14.9], [0.56, 3.25, 14.99], [0.56, 0.53, 16.4], [5.18, 2.3, 16.5], [2.6, 0.45, 16.5], [3.32, 2.36, 16.59], [0.73, 3.08, 18.01], [0.0, 4.99, 18.1], [2.59, 3.14, 18.11], [3.15, 4.91, 18.2], [3.15, 2.19, 19.61], [2.6, 0.42, 19.71], [5.18, 2.26, 19.7], [0.74, 0.36, 19.79], [3.33, 5.08, 21.23], [2.58, 3.18, 21.29], [0.01, 5.03, 21.3], [0.55, 3.26, 21.39], [0.6, 0.55, 22.77], [5.13, 2.29, 22.85], [2.64, 0.41, 23.0], [3.27, 2.34, 22.96], [0.65, 3.04, 24.4], [0.06, 4.95, 24.39], [2.53, 3.04, 24.58], [3.21, 4.9, 24.73], [3.16, 7.71, 6.71], [2.5, 6.15, 7.16], [5.03, 7.59, 7.02], [0.75, 5.84, 6.99], [3.33, 10.5, 8.36], [2.58, 8.65, 8.41], [0.01, 10.46, 8.46], [0.55, 8.69, 8.57], [0.55, 5.97, 9.99], [5.17, 7.75, 10.09], [2.59, 5.9, 10.13], [3.31, 7.81, 10.16], [0.73, 8.52, 11.59], [0.0, 10.43, 11.68], [2.59, 8.58, 11.69], [3.15, 10.35, 11.78], [3.15, 7.63, 13.19], [2.59, 5.86, 13.29], [0.0, 7.71, 13.29], [0.73, 5.8, 13.38], [3.32, 10.52, 14.8], [2.6, 8.61, 14.89], [5.18, 10.46, 14.9], [0.56, 8.69, 14.99], [0.56, 5.97, 16.4], [5.18, 7.74, 16.5], [2.6, 5.89, 16.5], [3.32, 7.8, 16.59], [0.73, 8.52, 18.01], [0.0, 10.43, 18.1], [2.59, 8.58, 18.11], [3.15, 10.35, 18.2], [3.15, 7.63, 19.61], [2.6, 5.86, 19.71], [0.0, 7.7, 19.7], [0.74, 5.8, 19.8], [3.34, 10.51, 21.23], [2.62, 8.61, 21.32], [0.01, 10.44, 21.29], [0.58, 8.68, 21.39], [0.62, 5.98, 22.81], [0.05, 7.76, 22.93], [2.66, 5.87, 22.98], [3.37, 7.77, 23.0], [0.8, 8.57, 24.39], [0.1, 10.44, 24.4], [2.66, 8.53, 24.57], [3.26, 10.35, 24.71], [4.01, 2.79, 37.88], [1.42, 4.61, 37.97], [1.43, 2.81, 35.09], [4.02, 4.62, 35.12], [4.02, 2.81, 32.37], [1.43, 4.62, 32.37], [1.59, 2.8, 29.53], [4.15, 4.61, 29.62], [4.58, 2.76, 26.26], [1.03, 4.97, 27.3], [4.01, 6.42, 37.88], [1.42, 8.23, 37.97], [1.43, 6.44, 35.09], [4.02, 8.25, 35.12], [4.02, 6.44, 32.37], [1.43, 8.25, 32.37], [1.54, 6.43, 29.88], [4.09, 8.21, 29.66], [3.54, 6.27, 26.33], [1.13, 8.15, 27.38], [4.01, 10.04, 37.88], [1.42, 0.98, 37.97], [1.43, 10.06, 35.09], [4.02, 1.0, 35.12], [4.02, 10.06, 32.37], [1.43, 1.0, 32.37], [1.54, 10.06, 29.78], [4.19, 1.02, 29.6], [3.77, 9.96, 26.75], [1.26, 0.66, 27.09]], "largest_force_eV_per_A": 0.057}, "run_times": ["structure search with the learned potential PET-MAD and D3 (126 atoms): 291 s on 16 vCPUs (AMD EPYC).", "r²SCAN+rVV10 potentials and edges of a bulk crystal in our DFT code (16 atoms): 10 s on 16 vCPUs (AMD EPYC).", "HSE06 band edges of a bulk crystal in our DFT code (16 atoms): 16 s on 16 vCPUs (AMD EPYC).", "r²SCAN+rVV10 relaxation of a slab in our DFT code, 5 runs (30 to 126 atoms): 65 to 369 s each on 16 vCPUs (AMD EPYC).", "r²SCAN+rVV10 single point of a slab in our DFT code, 5 runs (30 to 126 atoms): 34 to 395 s each on 16 vCPUs (AMD EPYC, Intel Xeon)."]}